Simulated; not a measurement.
{"series": "Ordered monolayers: R = dodecyl; bare β-Ga₂O₃(010), rebuilt into ridges; 2.91 molecules per nm²", "what_changes": "the head", "about": "These values are gathered from the members' own records, and the series may have further members that aren't given here. A pair of members is compared in the methods that have both. The methods disagree on it if two put it in opposite orders, each by more than any stated margin, and it's otherwise too close to tell if one is within that margin. Signs are counted likewise. A percentage is null where the mean size is within the margin. Agreement between methods doesn't show that they're right.", "quantities": [{"quantity": "the energy of the equation, per molecule, in eV", "methods_and_checks": ["Plane-wave PAW DFT in VASP 6.6.1, at 0 K with no vibrations. rev-vdW-DF2 relaxed the structures, and r²SCAN+rVV10, optB88-vdW and BEEF-vdW are single points on those. These calculations missed our marks against measured monolayers, as their changes of work function are off by 69 to 87%, mostly too negative, and their energies are unchecked. A second, harder search of 55 random layers found a packing over 0.1 eV lower for 3 of them, by up to 0.3 eV (16%). It moved their changes of work function, which depend strongly on the packing, by about 0.14 eV (12%) on average, and by up to 1.6 eV."], "members": [{"member": "R–COOH → RCOO* + H*", "rev-vdW-DF2": -3.02, "r²SCAN+rVV10": -3.37, "optB88-vdW": -3.56, "BEEF-vdW": -2.56}, {"member": "R–NH₂ → RNH₂*", "rev-vdW-DF2": -2.34, "r²SCAN+rVV10": -2.53, "optB88-vdW": -2.79, "BEEF-vdW": -1.86}, {"member": "R–OH → RO* + H*", "note": "One of the face's O has moved by 2.7 Å under the layer, and the values include that change of the face.", "rev-vdW-DF2": -2.42, "r²SCAN+rVV10": -2.67, "optB88-vdW": -2.87}, {"member": "R–PO(OH)₂ → RPO₃H* + H*", "note": "Protons moved as it relaxed. In each cell the molecules have given 4 to the face, where by the equation they give 2. The values are of the relaxed structure.", "rev-vdW-DF2": -4.31, "r²SCAN+rVV10": -4.8, "optB88-vdW": -4.89, "BEEF-vdW": -3.68}, {"member": "R–SH → RS* + H*", "rev-vdW-DF2": -2.78, "r²SCAN+rVV10": -3.0, "optB88-vdW": -3.23, "BEEF-vdW": -2.45}, {"member": "R–SO₃H → RSO₃* + H*", "rev-vdW-DF2": -3.65, "r²SCAN+rVV10": -4.11, "optB88-vdW": -4.23, "BEEF-vdW": -3.11}]}, {"quantity": "the change of work function, in eV", "methods_and_checks": ["Plane-wave PAW DFT in VASP 6.6.1, at 0 K with no vibrations. rev-vdW-DF2 relaxed the structures, and r²SCAN+rVV10, optB88-vdW and BEEF-vdW are single points on those. These calculations missed our marks against measured monolayers, as their changes of work function are off by 69 to 87%, mostly too negative, and their energies are unchecked. A second, harder search of 55 random layers found a packing over 0.1 eV lower for 3 of them, by up to 0.3 eV (16%). It moved their changes of work function, which depend strongly on the packing, by about 0.14 eV (12%) on average, and by up to 1.6 eV."], "members": [{"member": "R–COOH → RCOO* + H*"}, {"member": "R–NH₂ → RNH₂*", "rev-vdW-DF2": -2.17, "r²SCAN+rVV10": -2.2, "optB88-vdW": -2.18, "BEEF-vdW": -2.18}, {"member": "R–OH → RO* + H*", "note": "One of the face's O has moved by 2.7 Å under the layer, and the values include that change of the face.", "rev-vdW-DF2": -1.0, "optB88-vdW": -1.0}, {"member": "R–PO(OH)₂ → RPO₃H* + H*", "note": "Protons moved as it relaxed. In each cell the molecules have given 4 to the face, where by the equation they give 2. The values are of the relaxed structure.", "rev-vdW-DF2": -1.75, "r²SCAN+rVV10": -1.77, "optB88-vdW": -1.75, "BEEF-vdW": -1.7}, {"member": "R–SH → RS* + H*"}, {"member": "R–SO₃H → RSO₃* + H*", "rev-vdW-DF2": -2.6, "r²SCAN+rVV10": -2.66, "optB88-vdW": -2.61, "BEEF-vdW": -2.57}]}]}